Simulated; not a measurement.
{"formula": "Fr2NaLaAt6", "space_group": "Fm-3m", "property": "Bader charges", "method": {"name": "r²SCAN+rVV10, with Bader's analysis of the density", "program": "our DFT code", "known_error": "In our tests on over 100 crystals, our DFT code's and VASP's mean charges of an element differed by 0.01 e in the median, and by about 0.3 e at most, in perchlorates, where our DFT code's match a calculation with all the electrons."}, "notes": ["A Bader charge is not an oxidation state: in a salt it's usually smaller, and in an alloy it also counts how the atoms share the space.", "Our own script averages the atoms' charges, and gives any maximum of the density on a bond between two like atoms of a non-metal or metalloid to those atoms.", "The values leave out spin–orbit coupling.", "The remaining notes are on the crystal's structure and ground state.", "Nearly all the compounds of At and Fr from which the hull is built are copies of like elements' compounds, so a missing competing phase is likelier than usual.", "Spin–orbit coupling, left out unless a result names it, is strong in At. In our r²SCAN tests it raised four astatides' formation energies by 0.2 eV per At atom, lowered KAtF₄'s by as much, and narrowed the astatides' gaps by up to 0.9 eV.", "The gap in r²SCAN+rVV10 is typically 20 to 30% too narrow, by our tests.", "With spin–orbit coupling a gap in r²SCAN+rVV10 is usually too narrow, so it needn't be nearer the real one than the gap without."], "values": {"mean_charges_e": {"Fr": 0.85, "Na": 0.85, "La": 1.78, "At": -0.72}, "mean_basin_volumes_Å3": {"Fr": 51.8, "Na": 9.5, "La": 23.2, "At": 61.6}}, "structure": {"cell": {"a": 12.687}, "sites": [["Fr", "8c", 0.25, 0.25, 0.25], ["Na", "4a", 0, 0, 0], ["La", "4b", 0.5, 0.5, 0.5], ["At", "24e", 0.2472, 0, 0]], "relaxed_in": "r²SCAN+rVV10", "starting_structure": "a guess, made by putting other elements into another crystal's structure, with its cell estimated from like compounds, by learned potentials and a fit to DFT's volumes"}, "ground_state": {"method": "r²SCAN+rVV10", "program": "our DFT code", "energy_above_hull_meV_per_atom": 26, "magnetic_order": "none"}, "run_times": {"this_property": ["Our DFT code, r²SCAN+rVV10 single point with Bader charges (10 atoms, 5×5×5 k-mesh): 62 s on 4 vCPUs (Intel Xeon)."]}}